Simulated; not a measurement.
{"material": "Pm-3m TmMg(110) on P-3m1 BaMg₂Bi₂(0001)", "family": "metals on semiconductors and insulators", "design": {"substrate": "BaMg2Bi2", "film": "TmMg", "fit": 1}, "method": "One abrupt interface between two stoichiometric slabs in vacuum, at 0 K, with the film strained to the substrate. Indices are on the axes of each space group's standard setting. Each crystal was relaxed beforehand in r²SCAN+rVV10 in VASP. The learned potential PET-MAD ranked its faces and endings, and with D3 chose the arrangement, and but for magnetic metals and some other magnets set the film's thinning and inner displacements and each slab's far face, which DFT holds as they are. r²SCAN+rVV10 in our DFT code (PAW, 480 eV, dipole correction) relaxed up to 6 Å on each side of the interface, and the same atoms of each slab alone, for up to three pairs of endings. The values are those of the pair with the highest work of separation less the cost of its two cuts, which is the potential's less what the bare slabs gain in DFT. Band edges are those of the unstrained bulk crystals in HSE06, plus any spin–orbit shift, lined up by the atoms' potentials in each slab's middle, and followed to the interface along any field there. The spin–orbit shifts of BaMg₂Bi₂ are HSE06's own, on that build. They're how far the whole zone's edges move, against the mean potential, when the coupling is turned on.", "check_against_measurements": {"summary": "The barriers were compared with published measurements on 249 pairs, whatever face was measured and with a pair's two barriers related by its measured gap, and were 0.45 eV off for electrons and 0.53 for holes (root mean square), with the largest misses on wide gaps. Their differences between two substrates under one metal beat predicting none, though for electrons only narrowly without the gaps of over 5 eV, but those between two metals on one substrate didn't: they were 0.44 eV off against 0.38, though 70% of those measured at 0.2 eV or more had the right sign. The works were compared with those of 62 pairs, mostly from liquid drops on ceramics or glass and then raised by 28% (the median by which the solid metals' calculated surface energies exceed their liquids' measured surface tensions), and were 0.76 J/m² too high on average, most of all on nitrides, SiC and diamond, and their differences were worse than predicting none (1.04 against 0.54 J/m²). The dipole is unchecked. Where two metals' barriers were calculated to differ by 0.65 eV or more, the measured difference was typically a third of that, so a ranking of metals is the calculation's, and may not hold in real contacts. The 25 electron barriers that were calculated at 0.6 eV or less, with 1.5 eV or more for holes, were 0.5 eV too low on average. About a fifth of the library was added after this comparison: most of its magnets, ordered alloys and semimetals, every crystal of over 24 atoms, and those with Pr, Nd or a noble gas. Eleven electron barriers with those metals, seven of them Cr's, were then 0.77 eV off, or 0.43 without Cr on BN, which was 2.2 eV too low. Three more were stopped unfinished.", "properties": {"electron barrier": {"bar": "missed, with an error in a change of substrate of 0.63 eV, against a bar of 0.40 and 1.31 for predicting no change", "least_change_taken_as_resolved": "0.65 eV"}, "hole barrier": {"bar": "missed, with an error in a change of substrate of 0.80 eV, against a bar of 0.40 and 1.71 for predicting no change", "least_change_taken_as_resolved": "0.8 eV"}}, "failed": {"a barrier's change between two metals on one substrate": "an error of 0.44 eV, against a bar of 0.40 and 0.38 for predicting no change", "work of separation": "an error in a change of 1.04 J/m², against a bar of 0.45 and 0.54 for predicting no change"}}, "known_limit": "Against measurements of liquid metals on crystals with a gap, this method's works of separation did worse than predicting no change. They are those of ideal, clean faces, and can be many times the measured ones, above all on diamond, SiC and nitrides. Where our DFT code holds a lanthanide's 4f shell in the core, it uses pslibrary's PAW files with an added f projector. That projector was set by agreement with VASP, so a repeat in VASP isn't wholly independent.", "warnings": ["The 4f electrons of Tm are held in the core, as for a trivalent atom, by pslibrary's PAW files with an added f projector that was set by agreement with VASP.", "Nothing tests how far the two crystals would react in time, or whether this interface could be grown. Other faces, endings or oxygen contents can give very different values."], "caution": "Some of these results are doubtful; see the notes after them.", "substrate": {"formula": "BaMg2Bi2", "space_group": "P-3m1", "lattice_lengths_A": [4.86, 4.86, 8.248], "face": "(0001)", "cells_in_the_ending": 1, "outer_planes_before_relaxing": "Mg, Bi at 0.9 Å", "on_the_relaxed_bare_face": "each element's outermost atom lies at a depth of 0.0 Å for Mg, 0.6 Å for Bi and 2.9 Å for Ba", "hse06_gap_eV": 0.49, "r2scan_rvv10_gap_without_spin_orbit_coupling_eV": 1.05, "spin_orbit_coupling_included": true, "bare_ionisation_energy_eV": 3.5, "bare_electron_affinity_eV": 3.01}, "film": {"formula": "TmMg", "space_group": "Pm-3m", "lattice_lengths_A": [3.736, 3.736, 3.736], "face": "(110)", "cells_in_the_ending": 1, "outer_planes_before_relaxing": "TmMg, TmMg at 2.6 Å", "on_the_relaxed_bare_face": "each element's outermost atom lies at a depth of 0.0 Å for Mg and 0.3 Å for Tm", "note": "The lattice lengths are the unstrained crystal's, and the bare levels the strained film's.", "bare_work_function_eV": 3.79}, "fit": "8 cells of TmMg(110) on 8 of BaMg₂Bi₂(0001), with [1-11] along [5-4-10], in 163.7 Å² and 200 atoms; the film is strained by +4.6% and −0.9% in the plane and −0.7% along its normal", "values": {"electron_barrier_eV": 0.14, "hole_barrier_eV": 0.35, "work_of_separation_J_per_m2": 1.21, "shortest_distance_across_A": 2.84, "interface_dipole_eV": 0.65}, "standard_errors": {}, "definitions": {"electron_barrier_eV": "The substrate's conduction edge less the Fermi level.", "hole_barrier_eV": "The Fermi level less the substrate's valence edge.", "work_of_separation_J_per_m2": "The energy to part the interface into two relaxed slabs, with the film still strained.", "shortest_distance_across_A": "The shortest distance between an atom of the substrate and one of the film.", "interface_dipole_eV": "How far joining raises the film's levels against the substrate's, from where a common vacuum level puts them."}, "search": ["the learned potential PET-MAD, with D3's dispersion, relaxed 32 placings, and has a work of separation of 1.23 J/m² for this one", "BaMg₂Bi₂ ends, before relaxing and in one cell of its face, in Mg, Bi at 0.9 Å", "TmMg ends, before relaxing and in one cell of its face, in TmMg, TmMg at 2.6 Å", "the potential has no spin, and was given Y in place of Tm"], "other_endings": [], "bonding": "shortest distance across 2.84 Å (Mg–Mg, the film's atom first); contacts within 1.17 times their covalent radii and 0.7 Å of both atoms' shortest: Mg–Mg 5.5 per nm² at 2.84–3.22 Å, Tm–Mg 7.9 per nm² at 3.02–3.69 Å, Tm–Bi 5.5 per nm² at 3.21–3.88 Å, Mg–Bi 1.8 per nm² at 3.24–3.35 Å", "structure": {"cell_A": [[-2.43, 12.628, 0.0], [-12.151, -4.209, 0.0], [0.0, 0.0, 50.4]], "symbols": "Mg Bi Ba Bi Mg Mg Bi Ba Bi Mg Mg Bi Ba Bi Mg Mg Bi Ba Bi Mg Mg Bi Ba Bi Mg Mg Bi Ba Bi Mg Mg Bi Ba Bi Mg Mg Bi Ba Bi Mg Mg Bi Ba Bi Mg Mg Bi Ba Bi Mg Mg Bi Ba Bi Mg Mg Bi Ba Bi Mg Mg Bi Ba Bi Mg Mg Bi Ba Bi Mg Mg Bi Ba Bi Mg Mg Bi Ba Bi Mg Mg Bi Ba Bi Mg Mg Bi Ba Bi Mg Mg Bi Ba Bi Mg Mg Bi Ba Bi Mg Mg Bi Ba Bi Mg Mg Bi Ba Bi Mg Mg Bi Ba Bi Mg Mg Bi Ba Bi Mg Tm Mg Tm Mg Tm Mg Tm Mg Tm Mg Tm Mg Tm Mg Tm Mg Tm Mg Tm Mg Tm Mg Tm Mg Tm Mg Tm Mg Tm Mg Tm Mg Tm Mg Tm Mg Tm Mg Tm Mg Tm Mg Tm Mg Tm Mg Tm Mg Tm Mg Tm Mg Tm Mg Tm Mg Tm Mg Tm Mg Tm Mg Tm Mg Tm Mg Tm Mg Tm Mg Tm Mg Tm Mg Tm Mg Tm Mg Tm Mg", "substrate_atoms": 120, "positions_from_the_learned_potential_A": [[-7.29, 1.41, 7.45], [-9.72, 2.81, 8.0], [-9.72, 0.0, 10.3], [-7.29, 1.4, 12.51], [-9.72, 2.81, 13.44], [-7.29, 1.4, 15.45], [-9.72, 2.81, 16.39], [-9.72, 0.0, 18.57], [-7.29, 1.4, 20.76], [-9.72, 2.81, 21.69], [-7.29, 1.4, 23.7], [-9.72, 2.81, 24.63], [-9.7, -0.05, 26.66], [-7.13, 1.69, 29.36], [-9.98, 2.45, 29.7], [-9.72, 5.61, 7.45], [-12.15, 7.02, 8.0], [-12.15, 4.21, 10.3], [-9.72, 5.61, 12.51], [-12.15, 7.02, 13.44], [-9.72, 5.61, 15.45], [-12.15, 7.02, 16.39], [-12.15, 4.21, 18.57], [-9.72, 5.61, 20.76], [-12.15, 7.02, 21.69], [-9.72, 5.61, 23.7], [-12.15, 7.02, 24.63], [-12.14, 4.22, 26.76], [-9.49, 5.28, 29.04], [-11.6, 6.94, 29.73], [-2.43, 1.41, 7.45], [-4.86, 2.81, 8.0], [-4.86, 0.0, 10.3], [-2.43, 1.4, 12.51], [-4.86, 2.81, 13.44], [-2.43, 1.4, 15.45], [-4.86, 2.81, 16.39], [-4.86, 0.0, 18.57], [-2.43, 1.4, 20.76], [-4.86, 2.81, 21.69], [-2.43, 1.4, 23.7], [-4.86, 2.81, 24.63], [-4.9, 0.08, 26.81], [-2.6, 1.26, 29.19], [-4.63, 3.26, 30.01], [-4.86, 5.61, 7.45], [-7.29, 7.02, 8.0], [-7.29, 4.21, 10.3], [-4.86, 5.61, 12.51], [-7.29, 7.02, 13.44], [-4.86, 5.61, 15.45], [-7.29, 7.02, 16.39], [-7.29, 4.21, 18.57], [-4.86, 5.61, 20.76], [-7.29, 7.02, 21.69], [-4.86, 5.61, 23.7], [-7.29, 7.02, 24.63], [-7.17, 4.23, 26.8], [-4.84, 6.11, 29.44], [-7.68, 7.33, 29.94], [-7.29, 9.82, 7.45], [-7.29, -1.4, 8.0], [-9.72, 8.42, 10.3], [-7.29, 9.82, 12.51], [-7.29, -1.4, 13.44], [-7.29, 9.82, 15.45], [-7.29, -1.4, 16.39], [-9.72, 8.42, 18.57], [-7.29, 9.82, 20.76], [-7.29, -1.4, 21.69], [-7.29, 9.82, 23.7], [-7.29, -1.4, 24.63], [-9.74, 8.4, 26.77], [-7.56, 10.06, 29.09], [-7.58, -1.1, 29.55], [-9.72, -2.8, 7.45], [-12.15, -1.4, 8.0], [-12.15, -4.21, 10.3], [-9.72, -2.81, 12.51], [-12.15, -1.4, 13.44], [-9.72, -2.81, 15.45], [-12.15, -1.4, 16.39], [0.0, 0.0, 18.57], [-9.72, -2.81, 20.76], [-12.15, -1.4, 21.69], [-9.72, -2.81, 23.7], [-12.15, -1.4, 24.63], [-2.45, 12.59, 26.87], [-9.79, -2.91, 29.25], [-12.32, -1.44, 29.75], [-12.15, 1.41, 7.45], [-2.43, 7.02, 8.0], [-2.43, 4.21, 10.3], [-12.15, 1.4, 12.51], [-2.43, 7.02, 13.44], [-12.15, 1.4, 15.45], [-2.43, 7.02, 16.39], [-2.43, 4.21, 18.57], [-12.15, 1.4, 20.76], [-2.43, 7.02, 21.69], [-12.15, 1.4, 23.7], [-2.43, 7.02, 24.63], [-2.56, 4.17, 26.76], [-12.19, 1.19, 28.59], [-1.96, 6.93, 29.94], [-2.43, 9.82, 7.45], [-4.86, 11.23, 8.0], [-4.86, 8.42, 10.3], [-2.43, 9.82, 12.51], [-4.86, 11.22, 13.44], [-2.43, 9.82, 15.45], [-4.86, 11.22, 16.39], [-4.86, 8.42, 18.57], [-2.43, 9.82, 20.76], [-4.86, 11.22, 21.69], [-2.43, 9.82, 23.7], [-4.86, 11.22, 24.63], [-4.85, 8.48, 26.82], [-2.18, 9.88, 29.43], [-4.91, 10.96, 29.88], [-8.96, 3.39, 42.77], [-8.34, 0.23, 42.95], [-6.99, 1.56, 40.27], [-10.33, 2.08, 40.18], [-8.97, 3.4, 37.55], [-8.36, 0.25, 37.55], [-7.06, 1.51, 34.97], [-10.38, 2.06, 34.85], [-8.75, 3.37, 32.3], [-8.44, 0.18, 32.17], [-5.01, -0.29, 42.77], [-6.82, 9.18, 42.95], [-5.47, 10.5, 40.27], [-6.38, -1.6, 40.18], [-5.02, -0.28, 37.55], [-6.84, 9.19, 37.55], [-5.52, 10.41, 34.96], [-6.29, -1.58, 34.61], [-5.13, -0.12, 31.56], [-6.78, 9.31, 32.17], [-11.69, 0.76, 42.77], [-11.08, -2.4, 42.95], [-9.72, -1.08, 40.27], [-0.91, 3.66, 40.18], [-11.7, 0.77, 37.55], [-11.09, -2.38, 37.55], [-9.66, -1.07, 34.89], [-0.79, 3.76, 34.85], [-11.83, 0.97, 32.03], [-11.02, -2.15, 32.27], [-10.17, 9.7, 42.77], [-9.56, 6.55, 42.95], [-8.2, 7.87, 40.27], [-11.54, 8.4, 40.18], [-10.18, 9.72, 37.55], [-9.57, 6.56, 37.55], [-8.22, 7.83, 34.79], [-11.53, 8.42, 34.86], [-10.2, 9.55, 32.02], [-9.75, 6.42, 32.11], [-6.22, 6.02, 42.77], [-5.61, 2.86, 42.95], [-4.25, 4.19, 40.27], [-7.59, 4.71, 40.18], [-6.23, 6.03, 37.55], [-5.62, 2.88, 37.55], [-4.13, 4.18, 35.0], [-7.52, 4.66, 34.97], [-6.18, 5.95, 32.38], [-5.53, 2.82, 32.67], [-2.27, 2.34, 42.77], [-4.09, 11.81, 42.95], [-0.31, 0.5, 40.27], [-3.64, 1.03, 40.18], [-2.28, 2.35, 37.55], [-4.11, 11.82, 37.55], [-0.32, 0.58, 34.93], [-3.79, 0.91, 34.71], [-2.2, 2.29, 32.28], [-4.31, 11.81, 32.56], [-12.91, 7.07, 42.77], [-12.29, 3.92, 42.95], [-10.94, 5.24, 40.27], [-2.13, 9.97, 40.18], [-12.92, 7.09, 37.55], [-12.31, 3.93, 37.55], [-10.96, 5.24, 34.85], [-2.23, 10.01, 34.9], [-13.2, 7.26, 32.35], [-12.06, 4.17, 31.98], [-3.49, 8.65, 42.77], [-2.88, 5.49, 42.95], [-1.52, 6.82, 40.27], [-4.86, 7.34, 40.18], [-3.5, 8.66, 37.55], [-2.89, 5.51, 37.55], [-1.52, 6.89, 34.73], [-4.81, 7.32, 34.9], [-3.51, 8.65, 32.18], [-3.05, 5.35, 32.23]], "relaxed_positions_A": [[-7.29, 1.41, 7.45], [-9.72, 2.81, 8.0], [-9.72, 0.0, 10.3], [-7.29, 1.4, 12.51], [-9.72, 2.81, 13.44], [-7.29, 1.4, 15.45], [-9.72, 2.81, 16.39], [-9.72, 0.0, 18.57], [-7.29, 1.4, 20.76], [-9.72, 2.81, 21.69], [-7.29, 1.4, 23.7], [-9.72, 2.81, 24.63], [-9.7, -0.05, 26.7], [-7.11, 1.72, 29.55], [-10.01, 2.55, 29.78], [-9.72, 5.61, 7.45], [-12.15, 7.02, 8.0], [-12.15, 4.21, 10.3], [-9.72, 5.61, 12.51], [-12.15, 7.02, 13.44], [-9.72, 5.61, 15.45], [-12.15, 7.02, 16.39], [-12.15, 4.21, 18.57], [-9.72, 5.61, 20.76], [-12.15, 7.02, 21.69], [-9.72, 5.61, 23.7], [-12.15, 7.02, 24.63], [-12.12, 4.22, 26.76], [-9.55, 5.35, 28.95], [-11.65, 7.01, 29.77], [-2.43, 1.41, 7.45], [-4.86, 2.81, 8.0], [-4.86, 0.0, 10.3], [-2.43, 1.4, 12.51], [-4.86, 2.81, 13.44], [-2.43, 1.4, 15.45], [-4.86, 2.81, 16.39], [-4.86, 0.0, 18.57], [-2.43, 1.4, 20.76], [-4.86, 2.81, 21.69], [-2.43, 1.4, 23.7], [-4.86, 2.81, 24.63], [-4.9, 0.08, 26.85], [-2.6, 1.3, 29.19], [-4.6, 3.27, 30.01], [-4.86, 5.61, 7.45], [-7.29, 7.02, 8.0], [-7.29, 4.21, 10.3], [-4.86, 5.61, 12.51], [-7.29, 7.02, 13.44], [-4.86, 5.61, 15.45], [-7.29, 7.02, 16.39], [-7.29, 4.21, 18.57], [-4.86, 5.61, 20.76], [-7.29, 7.02, 21.69], [-4.86, 5.61, 23.7], [-7.29, 7.02, 24.63], [-7.16, 4.23, 26.87], [-4.86, 6.12, 29.42], [-7.68, 7.28, 29.92], [-7.29, 9.82, 7.45], [-7.29, -1.4, 8.0], [-9.72, 8.42, 10.3], [-7.29, 9.82, 12.51], [-7.29, -1.4, 13.44], [-7.29, 9.82, 15.45], [-7.29, -1.4, 16.39], [-9.72, 8.42, 18.57], [-7.29, 9.82, 20.76], [-7.29, -1.4, 21.69], [-7.29, 9.82, 23.7], [-7.29, -1.4, 24.63], [-9.73, 8.42, 26.8], [-7.52, 10.04, 29.1], [-7.5, -1.11, 29.63], [-9.72, -2.8, 7.45], [-12.15, -1.4, 8.0], [-12.15, -4.21, 10.3], [-9.72, -2.81, 12.51], [-12.15, -1.4, 13.44], [-9.72, -2.81, 15.45], [-12.15, -1.4, 16.39], [0.0, 0.0, 18.57], [-9.72, -2.81, 20.76], [-12.15, -1.4, 21.69], [-9.72, -2.81, 23.7], [-12.15, -1.4, 24.63], [-2.43, 12.61, 26.91], [-9.77, -2.84, 29.23], [-12.34, -1.39, 29.77], [-12.15, 1.41, 7.45], [-2.43, 7.02, 8.0], [-2.43, 4.21, 10.3], [-12.15, 1.4, 12.51], [-2.43, 7.02, 13.44], [-12.15, 1.4, 15.45], [-2.43, 7.02, 16.39], [-2.43, 4.21, 18.57], [-12.15, 1.4, 20.76], [-2.43, 7.02, 21.69], [-12.15, 1.4, 23.7], [-2.43, 7.02, 24.63], [-2.54, 4.19, 26.78], [-12.16, 1.23, 28.6], [-1.97, 6.95, 29.94], [-2.43, 9.82, 7.45], [-4.86, 11.23, 8.0], [-4.86, 8.42, 10.3], [-2.43, 9.82, 12.51], [-4.86, 11.22, 13.44], [-2.43, 9.82, 15.45], [-4.86, 11.22, 16.39], [-4.86, 8.42, 18.57], [-2.43, 9.82, 20.76], [-4.86, 11.22, 21.69], [-2.43, 9.82, 23.7], [-4.86, 11.22, 24.63], [-4.83, 8.5, 26.85], [-2.2, 9.9, 29.5], [-4.92, 11.02, 29.88], [-8.98, 3.37, 42.67], [-8.37, 0.21, 42.84], [-7.01, 1.53, 40.17], [-10.35, 2.06, 40.07], [-8.99, 3.38, 37.44], [-8.38, 0.22, 37.44], [-7.1, 1.49, 34.99], [-10.43, 2.04, 34.85], [-8.85, 3.36, 32.45], [-8.35, 0.19, 32.22], [-5.03, -0.32, 42.67], [-6.85, 9.16, 42.84], [-5.49, 10.48, 40.17], [-6.4, -1.62, 40.07], [-5.04, -0.3, 37.44], [-6.86, 9.17, 37.44], [-5.53, 10.4, 34.83], [-6.35, -1.62, 34.64], [-5.08, -0.26, 31.73], [-6.82, 9.21, 32.14], [-11.71, 0.74, 42.67], [-11.1, -2.42, 42.84], [-9.75, -1.1, 40.17], [-0.93, 3.64, 40.07], [-11.72, 0.75, 37.44], [-11.12, -2.41, 37.44], [-9.71, -1.09, 34.85], [-0.86, 3.72, 34.8], [-11.82, 0.91, 32.05], [-11.13, -2.24, 32.27], [-10.19, 9.68, 42.67], [-9.58, 6.52, 42.84], [-8.23, 7.85, 40.17], [-11.57, 8.37, 40.07], [-10.2, 9.69, 37.44], [-9.6, 6.54, 37.44], [-8.22, 7.79, 34.71], [-11.49, 8.41, 34.86], [-10.27, 9.55, 32.07], [-9.78, 6.42, 32.11], [-6.25, 6.0, 42.67], [-5.63, 2.84, 42.84], [-4.28, 4.16, 40.17], [-7.62, 4.69, 40.07], [-6.26, 6.01, 37.44], [-5.65, 2.85, 37.44], [-4.19, 4.16, 34.89], [-7.53, 4.66, 34.93], [-6.17, 5.86, 32.34], [-5.67, 2.69, 32.58], [-2.3, 2.31, 42.67], [-4.11, 11.79, 42.84], [-0.33, 0.48, 40.17], [-3.67, 1.01, 40.07], [-2.31, 2.33, 37.44], [-4.13, 11.8, 37.44], [-0.3, 0.55, 34.88], [-3.77, 0.91, 34.7], [-2.24, 2.28, 32.26], [-4.15, 11.84, 32.51], [-12.93, 7.05, 42.67], [-12.32, 3.89, 42.84], [-10.96, 5.22, 40.17], [-2.15, 9.95, 40.07], [-12.94, 7.06, 37.44], [-12.33, 3.91, 37.44], [-10.98, 5.22, 34.82], [-2.25, 9.98, 34.87], [-13.08, 7.2, 32.47], [-12.09, 4.1, 32.05], [-3.51, 8.63, 42.67], [-2.9, 5.47, 42.84], [-1.54, 6.79, 40.17], [-4.88, 7.32, 40.07], [-3.52, 8.64, 37.44], [-2.91, 5.49, 37.44], [-1.54, 6.88, 34.68], [-4.84, 7.29, 34.83], [-3.5, 8.64, 32.23], [-2.99, 5.36, 32.23]], "largest_force_eV_per_A": 0.042}, "notes_on_the_results": {"warnings": ["The comparison with measurements had no search of the whole zone, and took every spin–orbit shift from r²SCAN, so it doesn't test how the edges of BaMg₂Bi₂ are found here."]}, "run_times": ["structure search with the learned potential PET-MAD and D3 (200 atoms): 255 s on 16 vCPUs (AMD EPYC).", "r²SCAN+rVV10 potentials and edges of a bulk crystal in our DFT code (5 atoms): 4 s on 16 vCPUs (AMD EPYC).", "HSE06 band edges of a bulk crystal in our DFT code (5 atoms): 9 s on 16 vCPUs (AMD EPYC).", "r²SCAN+rVV10 relaxation of a slab in our DFT code, 3 runs (80 to 200 atoms): 176 to 2,170 s each on 16 vCPUs (Intel Xeon).", "r²SCAN+rVV10 single point of a slab in our DFT code, 2 runs (120 to 200 atoms): 171 to 1,084 s each on 60 vCPUs (AMD EPYC).", "r²SCAN+rVV10 single point of a slab in our DFT code (80 atoms): 136 s on 16 vCPUs (Intel Xeon).", "HSE06 band edges of BaMg₂Bi₂, at listed points and over the zone, in our DFT code (5 atoms): 14 s on 16 vCPUs (Intel Xeon).", "HSE06 band edges of BaMg₂Bi₂ over the zone, without and with spin–orbit coupling, each started from r²SCAN, in our DFT code (5 atoms): 392 s on 16 vCPUs (Intel Xeon)."]}